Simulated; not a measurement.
{"series": "Competing phases: a (001) superlattice of perovskite SrTiO₃ and SrHfO₃, stress-free", "what_changes": "the number of planes of each", "about": "These values are gathered from the members' own records, and the series may have further members that aren't given here. A pair of members is compared in the methods that have both. The methods disagree on it if two put it in opposite orders, each by more than any stated margin, and it's otherwise too close to tell if one is within that margin. Signs are counted likewise. A percentage is null where the mean size is within the margin. Agreement between methods doesn't show that they're right.", "quantities": [{"quantity": "its energy over the compounds into which it could split, in meV per formula unit", "methods_and_checks": ["DFT in VASP at 0 K, in small ordered cells, from structures that the learned potential PET-MAD proposed. Each functional has its own relaxations, but for HSE06, which is on the r²SCAN+rVV10 structures. For such cells it has no check against measurements."], "members": [{"member": "3 and 1", "r²SCAN+rVV10": 40.7, "PBEsol": 40.8, "LDA": 46.0, "HSE06": 46.5}, {"member": "1 and 1", "r²SCAN+rVV10": 58.3, "PBEsol": 59.3, "LDA": 67.8, "HSE06": 60.6}, {"member": "2 and 2", "r²SCAN+rVV10": 53.0, "PBEsol": 49.9, "LDA": 61.1, "HSE06": 53.3}, {"member": "1 and 3", "r²SCAN+rVV10": 40.9, "PBEsol": 40.0, "LDA": 50.1, "HSE06": 39.4}], "agreement": {"margin": 1.5, "all methods": {"on_each_member's_sign": {"agree": 4, "disagree": 0}, "on_each_pair's_order": {"agree": 5, "disagree": 1}}, "PBEsol against r²SCAN+rVV10": {"on_each_member's_sign": {"agree": 4, "disagree": 0}, "on_each_pair's_order": {"agree": 5, "disagree": 0, "too_close_to_tell": 1}, "mean_difference": -0.725, "mean_absolute_difference_as_percent_of_the_mean_size": 2.6, "mean_absolute_difference_in_changes_between_members_as_percent_of_their_mean_size": 20.5}, "LDA against r²SCAN+rVV10": {"on_each_member's_sign": {"agree": 4, "disagree": 0}, "on_each_pair's_order": {"agree": 5, "disagree": 0, "too_close_to_tell": 1}, "mean_difference": 8.03, "mean_absolute_difference_as_percent_of_the_mean_size": 16.6, "mean_absolute_difference_in_changes_between_members_as_percent_of_their_mean_size": 21.1}, "HSE06 against r²SCAN+rVV10": {"on_each_member's_sign": {"agree": 4, "disagree": 0}, "on_each_pair's_order": {"agree": 5, "disagree": 0, "too_close_to_tell": 1}, "mean_difference": 1.72, "mean_absolute_difference_as_percent_of_the_mean_size": 5.1, "mean_absolute_difference_in_changes_between_members_as_percent_of_their_mean_size": 36.8}}}]}